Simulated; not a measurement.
{"material": "R-3m As(0001) on R-3m MgAl₂Se₄(0001)", "family": "metals on semiconductors and insulators", "design": {"substrate": "MgAl2Se4", "film": "As", "fit": 1}, "method": "One abrupt interface between two stoichiometric slabs in vacuum, at 0 K, with the film strained to the substrate. Indices are on the axes of each space group's standard setting. Each crystal was relaxed beforehand in r²SCAN+rVV10 in VASP. The learned potential PET-MAD ranked its faces and endings, and with D3 chose the arrangement, and but for magnetic metals and some other magnets set the film's thinning and inner displacements and each slab's far face, which DFT holds as they are. r²SCAN+rVV10 in our DFT code (PAW, 480 eV, dipole correction) relaxed up to 6 Å on each side of the interface, and the same atoms of each slab alone, for up to three pairs of endings. The values are those of the pair with the highest work of separation less the cost of its two cuts, which is the potential's less what the bare slabs gain in DFT. Band edges are those of the unstrained bulk crystals in HSE06, plus any spin–orbit shift from r²SCAN in VASP, lined up by the atoms' potentials in each slab's middle, and followed to the interface along any field there.", "check_against_measurements": {"summary": "The barriers were compared with published measurements on 249 pairs, whatever face was measured and with a pair's two barriers related by its measured gap, and were 0.45 eV off for electrons and 0.53 for holes (root mean square), with the largest misses on wide gaps. Their differences between two substrates under one metal beat predicting none, though for electrons only narrowly without the gaps of over 5 eV, but those between two metals on one substrate didn't: they were 0.44 eV off against 0.38, though 70% of those measured at 0.2 eV or more had the right sign. The works were compared with those of 62 pairs, mostly from liquid drops on ceramics or glass and then raised by 28% (the median by which the solid metals' calculated surface energies exceed their liquids' measured surface tensions), and were 0.76 J/m² too high on average, most of all on nitrides, SiC and diamond, and their differences were worse than predicting none (1.04 against 0.54 J/m²). The dipole is unchecked. Where two metals' barriers were calculated to differ by 0.65 eV or more, the measured difference was typically a third of that, so a ranking of metals is the calculation's, and may not hold in real contacts. The 25 electron barriers that were calculated at 0.6 eV or less, with 1.5 eV or more for holes, were 0.5 eV too low on average. About a fifth of the library was added after this comparison: most of its magnets, ordered alloys and semimetals, every crystal of over 24 atoms, and those with Pr, Nd or a noble gas. Eleven electron barriers with those metals, seven of them Cr's, were then 0.77 eV off, or 0.43 without Cr on BN, which was 2.2 eV too low. Three more were stopped unfinished.", "properties": {"electron barrier": {"bar": "missed, with an error in a change of substrate of 0.63 eV, against a bar of 0.40 and 1.31 for predicting no change", "least_change_taken_as_resolved": "0.65 eV"}, "hole barrier": {"bar": "missed, with an error in a change of substrate of 0.80 eV, against a bar of 0.40 and 1.71 for predicting no change", "least_change_taken_as_resolved": "0.8 eV"}}, "failed": {"a barrier's change between two metals on one substrate": "an error of 0.44 eV, against a bar of 0.40 and 0.38 for predicting no change", "work of separation": "an error in a change of 1.04 J/m², against a bar of 0.45 and 0.54 for predicting no change"}}, "known_limit": "Against measurements of liquid metals on crystals with a gap, this method's works of separation did worse than predicting no change. They are those of ideal, clean faces, and can be many times the measured ones, above all on diamond, SiC and nitrides. Our DFT code often warns that a k-mesh, which is shifted off Γ, lacks the crystal's symmetry. For 107 bulk crystals with that warning, the HSE06 gaps were within 0.1 eV of VASP's. Its effect on the slabs is untested.", "warnings": ["Nothing tests whether the two crystals would react, or whether this interface could be grown. Other faces, endings or oxygen contents can give very different values."], "substrate": {"formula": "MgAl2Se4", "space_group": "R-3m", "lattice_lengths_A": [3.874, 3.874, 38.571], "face": "(0001)", "cells_in_the_ending": 1, "outer_planes_before_relaxing": "Se, Al at 1.1 Å", "hse06_gap_eV": 1.96, "r2scan_rvv10_gap_without_spin_orbit_coupling_eV": 1.75, "spin_orbit_coupling_included": true, "bare_ionisation_energy_eV": 5.38, "bare_electron_affinity_eV": 3.42}, "film": {"formula": "As", "space_group": "R-3m", "lattice_lengths_A": [3.765, 3.765, 10.711], "face": "(0001)", "cells_in_the_ending": 1, "outer_planes_before_relaxing": "As, As at 1.3 Å", "note": "The lattice lengths are the unstrained crystal's, and the bare levels the strained film's.", "bare_work_function_eV": 4.72}, "fit": "1 cell of As(0001) on 1 of MgAl₂Se₄(0001), with [11-20] along [1-210], in 13.0 Å² and 22 atoms; the film is strained by +2.9% and +2.9% in the plane and −5.8% along its normal", "values": {"electron_barrier_eV": 1.06, "hole_barrier_eV": 0.89, "work_of_separation_J_per_m2": 0.28, "shortest_distance_across_A": 3.85, "interface_dipole_eV": 0.23}, "standard_errors": {}, "definitions": {"electron_barrier_eV": "The substrate's conduction edge less the Fermi level.", "hole_barrier_eV": "The Fermi level less the substrate's valence edge.", "work_of_separation_J_per_m2": "The energy to part the interface into two relaxed slabs, with the film still strained.", "shortest_distance_across_A": "The shortest distance between an atom of the substrate and one of the film.", "interface_dipole_eV": "How far joining raises the film's levels against the substrate's, from where a common vacuum level puts them."}, "search": ["the learned potential PET-MAD, with D3's dispersion, relaxed 32 placings, and has a work of separation of 0.29 J/m² for this one", "MgAl₂Se₄ ends, before relaxing and in one cell of its face, in Se, Al at 1.1 Å", "As ends, before relaxing and in one cell of its face, in As, As at 1.3 Å"], "other_endings": [], "bonding": "shortest distance across 3.85 Å (As–Se, the film's atom first); contacts within 1.17 times their covalent radii and 0.7 Å of both atoms' shortest: none", "structure": {"cell_A": [[3.874, 0.0, 0.0], [-1.937, 3.355, 0.0], [0.0, 0.0, 50.4]], "symbols": "Se Al Se Mg Se Al Se Se Al Se Mg Se Al Se As As As As As As As As", "substrate_atoms": 14, "positions_from_the_learned_potential_A": [[1.94, 1.1, 6.7], [0.0, 2.22, 7.76], [0.0, 2.24, 10.04], [1.94, 1.12, 11.48], [1.94, 3.36, 12.91], [-0.0, 0.0, 15.2], [1.94, 1.12, 16.25], [1.94, 3.36, 19.57], [1.94, 1.12, 20.62], [1.94, 1.12, 22.9], [0.0, 0.0, 24.34], [0.0, 2.23, 25.77], [0.01, 2.23, 28.05], [1.94, 3.35, 29.1], [1.95, 3.33, 43.7], [1.95, 1.1, 42.45], [0.01, 2.21, 40.29], [1.94, 3.33, 39.04], [1.94, 1.09, 36.92], [0.0, 2.21, 35.67], [-1.93, 3.35, 33.51], [1.95, 1.1, 32.26]], "relaxed_positions_A": [[1.94, 1.1, 6.7], [0.0, 2.22, 7.76], [0.0, 2.24, 10.04], [1.94, 1.12, 11.48], [1.94, 3.36, 12.91], [0.0, 0.0, 15.2], [1.94, 1.12, 16.25], [1.94, 3.36, 19.57], [1.94, 1.12, 20.62], [1.94, 1.12, 22.9], [0.0, 0.0, 24.34], [0.0, 2.24, 25.77], [0.0, 2.23, 28.06], [1.94, 3.35, 29.11], [1.95, 3.33, 43.73], [1.95, 1.1, 42.47], [0.01, 2.21, 40.31], [1.95, 3.33, 39.07], [1.95, 1.09, 36.94], [0.01, 2.21, 35.7], [-1.93, 3.34, 33.51], [1.94, 1.1, 32.25]], "largest_force_eV_per_A": 0.024}, "run_times": ["structure search with the learned potential PET-MAD and D3 (22 atoms): 59 s on 16 vCPUs (AMD EPYC).", "r²SCAN+rVV10 potentials and edges of a bulk crystal in our DFT code (7 atoms): 10 s on 16 vCPUs (AMD EPYC).", "HSE06 band edges of a bulk crystal in our DFT code (7 atoms): 10 s on 16 vCPUs (AMD EPYC).", "r²SCAN+rVV10 relaxation of a slab in our DFT code, 3 runs (8 to 22 atoms): 16 to 31 s each on 16 vCPUs (AMD EPYC).", "r²SCAN+rVV10 single point of a slab in our DFT code, 3 runs (8 to 22 atoms): 13 to 73 s each on 16 vCPUs (Intel Xeon)."]}